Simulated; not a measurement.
{"formula": "Ac(OH)3", "space_group": "P6_3/m", "property": "Bader charges", "method": {"name": "r²SCAN, with Bader's analysis of the density", "program": "our DFT code", "known_error": "In our tests on over 100 crystals, our DFT code's and VASP's mean charges of an element differed by 0.01 e in the median, and by about 0.3 e at most, in perchlorates, where our DFT code's match a calculation with all the electrons."}, "notes": ["A Bader charge is not an oxidation state: in a salt it's usually smaller, and in an alloy it also counts how the atoms share the space.", "Our own script averages the atoms' charges, and gives any maximum of the density on a bond between two like atoms of a non-metal or metalloid to those atoms.", "The values leave out spin–orbit coupling.", "The remaining notes are on the crystal's structure and ground state.", "The gap in r²SCAN is typically 20 to 30% too narrow, by our tests."], "values": {"mean_charges_e": {"Ac": 2.38, "O": -1.33, "H": 0.54}, "mean_basin_volumes_Å3": {"Ac": 20.5, "O": 15.7, "H": 3.7}}, "structure": {"cell": {"a": 6.736, "c": 4.01}, "sites": [["Ac", "2c", "1/3", "2/3", 0.25], ["O", "6h", 0.3906, 0.0819, 0.25], ["H", "6h", 0.2755, 0.1267, 0.25]], "relaxed_in": "r²SCAN", "starting_structure": "a guess, made by putting other elements into another crystal's structure, and relaxing or resizing it with learned potentials"}, "ground_state": {"method": "r²SCAN", "program": "our DFT code", "energy_above_hull_meV_per_atom": 0, "magnetic_order": "none"}, "run_times": {"this_property": ["Our DFT code, r²SCAN single point with Bader charges (14 atoms, 324 k-points): 12 s on 4 vCPUs (Intel Xeon)."]}}